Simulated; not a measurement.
{"formula": "Rh3PdSn4", "space_group": "Pm", "property": "orbital make-up of the electronic states", "method": {"name": "r²SCAN, with Löwdin's projections of the states", "program": "our DFT code", "known_error": "In our tests on 61 crystals, our DFT code and VASP agreed within 0.05 eV on a centre and 1 point on a share nine times in ten, but another choice of orbitals often changes a share by 10 to 60% of itself, and typically moves a centre by 0.1 eV, or by 0.3 for an early metal's d and 0.7 for a metal's p."}, "notes": ["Our DFT code projects the states on free atoms' orbitals, made orthogonal by Löwdin's method, and our own script averages over energy, so counts and shares are approximate.", "A shell's centre is the mean energy of the middle 80% of its filled states, over all its element's atoms, and its marks are the means around their 10% and 90% points. Its count includes its share of the bonds, so a formally empty shell has one too.", "Energies are from the Fermi level, and states are counted down to −12 eV, or −17 for Sn 5s and Sn 5p. A shell may have gaps between its marks, so its centre is a mean and needn't be a level. Weight in a distant band can pull a mark far out, and the centre too.", "Densities of states are of both spins, and are converged to about 5%, except beside narrow peaks and in dips. Those at the Fermi level are averaged over about 0.1 eV, so beside a steep edge they take in its tail.", "The rest of the states lies in shells that aren't named, such as most elements' outer s, or in no orbital, as between the atoms. Most metals' empty p shells aren't projected on, so their neighbours' counts and shares take in part of that weight.", "These states are calculated without spin–orbit coupling, which would split Sn 5p."], "values": {"filled_shells": {"Rh 4d": {"electrons_per_atom": 8.5, "centre_eV": -2.4, "lower_mark_eV": -4.4, "upper_mark_eV": -1.1}, "Pd 4d": {"electrons_per_atom": 9.3, "centre_eV": -3.46, "lower_mark_eV": -5.0, "upper_mark_eV": -2.0}, "Sn 5s": {"electrons_per_atom": 1.4, "centre_eV": -7.58, "lower_mark_eV": -9.5, "upper_mark_eV": -2.9}, "Sn 5p": {"electrons_per_atom": 2.4, "centre_eV": -3.28, "lower_mark_eV": -6.5, "upper_mark_eV": -0.7}}, "states_at_the_fermi_level_per_eV_per_atom": 0.41, "mean_states_per_eV_per_atom_in_ranges_from_the_fermi_level": {"−1.5 to 0 eV": 0.71, "−0.3 to 0 eV": 0.43, "0 to 0.3 eV": 0.34, "0 to 1.5 eV": 0.34}, "shares_at_the_fermi_level_percent": {"Sn 5p": 47, "Rh 4d": 35, "Sn 5s": 6, "Pd 4d": 6, "the rest": 6}, "states_at_the_fermi_level_per_eV_per_atom_of_its_element": {"Rh 4d": 0.39, "Pd 4d": 0.18, "Sn 5s": 0.051, "Sn 5p": 0.39}}, "structure": {"cell": {"a": 5.827, "b": 3.938, "c": 6.581, "beta": 90.11}, "sites": [["Rh", "1a", 0, 0, 0], ["Rh", "1a", 0.4997, 0, 0.0739], ["Rh", "1b", 0.016, 0.5, 0.5802], ["Pd", "1b", 0.5184, 0.5, 0.4987], ["Sn", "1a", 0.2985, 0, 0.7033], ["Sn", "1a", 0.8129, 0, 0.373], ["Sn", "1b", 0.2104, 0.5, 0.1975], ["Sn", "1b", 0.7168, 0.5, 0.8835]], "relaxed_in": "r²SCAN", "starting_structure": "a guess, made by putting other elements into another crystal's structure, and relaxing or resizing it with learned potentials"}, "ground_state": {"method": "r²SCAN", "program": "our DFT code", "energy_above_hull_meV_per_atom": 0, "magnetic_order": "none"}, "notes_on_the_results": {"notes": ["Within 1.5 eV of the Fermi level the density of states, per eV and atom and averaged over about 0.1 eV, is highest (1.51) at −1.35 eV. Within 1.5 eV of the Fermi level it is lowest (0.25) at +0.40 eV."]}, "run_times": {"this_property": ["Our DFT code, r²SCAN single point with density of states (8 atoms, 324 k-points, 1,870-point k-mesh for the density of states): 57 s on 16 vCPUs (AMD EPYC)."]}}